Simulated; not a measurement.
{"material": "Pn-3m SiC₂N₄(100) on P2₁3 RuSi(100)", "family": "junctions of semiconductors and insulators", "design": {"substrate": "RuSi", "film": "SiC2N4", "fit": 1}, "method": "One abrupt interface between two stoichiometric slabs in vacuum, at 0 K, with the film strained to the substrate. Indices are on the axes of each space group's standard setting. Each crystal was relaxed beforehand in r²SCAN+rVV10 in VASP. The learned potential PET-MAD ranked its faces and endings, and with D3 chose the arrangement, and but for magnetic metals and some other magnets set the film's thinning and inner displacements and each slab's far face, which DFT holds as they are. r²SCAN+rVV10 in our DFT code (PAW, 480 eV, dipole correction) relaxed up to 6 Å on each side of the interface, and the same atoms of each slab alone, for up to three pairs of endings. The values are those of the pair with the highest work of separation less the cost of its two cuts, which is the potential's less what the bare slabs gain in DFT. Band edges are those of the unstrained bulk crystals in HSE06, plus any spin–orbit shift from r²SCAN in VASP, lined up by the atoms' potentials in each slab's middle, and followed to the interface along any field there.", "check_against_measurements": {"summary": "The valence offsets were compared with published measurements on 103 pairs, whatever face was measured, and the conduction offsets on 40, many of them derived from measured gaps. They were 0.91 and 0.93 eV off (root mean square). Half of the valence offsets were within 0.38 eV, but 19 missed by over 1 eV, and the worst by 3.9 eV. Sorted afterwards, those with a face that is said to be made neutral by a partly filled plane, or with a warning of a field, did no better than predicting no change, and those with a gap of over 6 eV were about 1.2 eV off. The work and the dipole are unchecked. About a fifth of the library was added after this comparison: most of its magnets, ordered alloys and semimetals, every crystal of over 24 atoms, and those with Pr, Nd or a noble gas.", "properties": {"valence offset": {"bar": "missed, with a mean error in a change of 0.92 eV, against a bar of 0.35 and 1.76 for predicting no change", "least_change_taken_as_resolved": "0.95 eV"}, "conduction offset": {"bar": "missed, with a mean error in a change of 0.70 eV, against a bar of 0.35 and 1.42 for predicting no change", "least_change_taken_as_resolved": "0.95 eV"}}}, "warnings": ["Nothing tests how far the two crystals would react in time, or whether this interface could be grown. Other faces, endings or oxygen contents can give very different values."], "caution": "Some of these results are doubtful; see the notes after them.", "substrate": {"formula": "RuSi", "space_group": "P2_13", "lattice_lengths_A": [4.701, 4.701, 4.701], "face": "(100)", "cells_in_the_ending": 1, "outer_planes_before_relaxing": "RuSi, RuSi at 1.1 Å, RuSi at 2.4 Å", "on_the_relaxed_bare_face": "each element's outermost atom lies at a depth of 0.0 Å for Ru and 0.1 Å for Si", "hse06_gap_eV": 0.7, "r2scan_rvv10_gap_without_spin_orbit_coupling_eV": 0.3, "spin_orbit_coupling_included": true, "bare_ionisation_energy_eV": 4.96, "bare_electron_affinity_eV": 4.27}, "film": {"formula": "SiC2N4", "space_group": "Pn-3m", "lattice_lengths_A": [6.639, 6.639, 6.639], "face": "(100)", "cells_in_the_ending": 1, "outer_planes_before_relaxing": "N, C at 0.7 Å, N at 1.4 Å, Si at 2.4 Å (the cut goes through a plane of N₂, and leaves it partly filled, with N)", "on_the_relaxed_bare_face": "each element's outermost atom lies at a depth of 0.0 Å for N, 0.3 Å for C and 1.3 Å for Si", "note": "The lattice lengths are the unstrained crystal's, and the bare levels the strained film's.", "hse06_gap_eV": 5.56, "r2scan_rvv10_gap_without_spin_orbit_coupling_eV": 4.79, "spin_orbit_coupling_included": false, "bare_ionisation_energy_eV": 8.85, "bare_electron_affinity_eV": 3.28}, "fit": "1 cell of SiC₂N₄(100) on 2 of RuSi(100), with [010] along [011], in 44.2 Å² and 122 atoms; the film is strained by +0.1% and +0.1% in the plane and −0.8% along its normal", "values": {"valence_offset_eV": -1.5, "conduction_offset_eV": 3.37, "work_of_separation_J_per_m2": 1.4, "shortest_distance_across_A": 1.82, "interface_dipole_eV": 2.38, "alignment": "straddling (type I), with the lower conduction edge in RuSi and the higher valence edge in RuSi"}, "standard_errors": {"valence_offset_eV": 0.05, "conduction_offset_eV": 0.05, "interface_dipole_eV": 0.05}, "definitions": {"valence_offset_eV": "The film's valence edge less the substrate's.", "conduction_offset_eV": "The film's conduction edge less the substrate's.", "work_of_separation_J_per_m2": "The energy to part the interface into two relaxed slabs, with the film still strained.", "shortest_distance_across_A": "The shortest distance between an atom of the substrate and one of the film.", "interface_dipole_eV": "How far joining raises the film's levels against the substrate's, from where a common vacuum level puts them.", "standard_errors": "Rough allowances for tied endings, a field in a slab, charge in r²SCAN's bands or a semimetal's gap on the k-mesh. They aren't statistical, and leave out the method's own error."}, "search": ["the learned potential PET-MAD, with D3's dispersion, relaxed 64 placings, and has a work of separation of 1.48 J/m² for this one", "RuSi ends, before relaxing and in one cell of its face, in RuSi, RuSi at 1.1 Å, RuSi at 2.4 Å", "SiC₂N₄ ends, before relaxing and in one cell of its face, in N, C at 0.7 Å, N at 1.4 Å, Si at 2.4 Å (the cut goes through a plane of N₂, and leaves it partly filled, with N)"], "other_endings": [], "bonding": "shortest distance across 1.82 Å (N–Si, the film's atom first); contacts within 1.17 times their covalent radii and 0.7 Å of both atoms' shortest: N–Si 2.3 per nm² at 1.82 Å, N–Ru 2.3 per nm² at 2.16 Å, C–Ru 2.3 per nm² at 2.39 Å, Si–Ru 2.3 per nm² at 2.40 Å", "structure": {"cell_A": [[4.701, 4.701, 0.0], [-4.701, 4.701, 0.0], [0.0, 0.0, 56.0]], "symbols": "Ru Si Si Ru Ru Si Si Ru Ru Si Si Ru Ru Si Si Ru Ru Si Si Ru Ru Si Si Ru Ru Si Si Ru Ru Si Si Ru Ru Si Si Ru Ru Si Si Ru Ru Si Si Ru Ru Si Si Ru Ru Si Si Ru Ru Si Si Ru Ru Si Si Ru Ru Si Si Ru Ru Si Si Ru Ru Si Si Ru Ru Si Si Ru Ru Si Si Ru N C N Si N N C C N N Si N N C C N N Si N N C C N N Si N N C C N N Si N N C C N N Si N C N", "substrate_atoms": 80, "positions_from_the_learned_potential_A": [[0.49, 2.01, 7.53], [-1.82, 7.5, 7.56], [0.42, 4.34, 8.25], [-1.85, 5.18, 8.41], [1.84, 2.91, 9.74], [-0.42, 6.64, 9.75], [-2.75, 5.13, 10.62], [-0.55, 8.85, 10.76], [0.55, 1.79, 11.98], [-1.93, 7.47, 12.13], [0.41, 4.29, 12.95], [-1.79, 5.27, 13.1], [1.79, 2.92, 14.33], [-0.41, 6.64, 14.48], [-2.76, 5.11, 15.3], [4.14, 4.14, 15.46], [0.56, 1.79, 16.68], [2.76, 2.76, 16.83], [0.41, 4.29, 17.65], [-1.79, 5.27, 17.81], [1.79, 2.92, 19.03], [-0.41, 6.64, 19.18], [-2.76, 5.11, 20.0], [4.14, 4.14, 20.16], [0.56, 1.79, 21.38], [2.76, 2.76, 21.53], [0.41, 4.29, 22.36], [-1.79, 5.27, 22.51], [1.79, 2.92, 23.73], [-0.41, 6.64, 23.88], [-2.76, 5.11, 24.7], [-0.55, 8.84, 24.84], [0.58, 1.79, 26.08], [-1.91, 7.45, 26.23], [0.46, 4.28, 27.05], [-1.8, 5.26, 27.23], [1.88, 2.84, 28.43], [-0.44, 6.72, 28.68], [-3.03, 5.24, 29.41], [4.11, 4.48, 29.46], [0.49, 6.71, 7.53], [-1.82, 2.8, 7.56], [-4.28, 4.34, 8.25], [2.85, 5.18, 8.41], [-2.86, 2.91, 9.74], [-0.42, 1.94, 9.75], [1.95, 5.13, 10.62], [-0.55, 4.15, 10.76], [0.55, 6.49, 11.98], [-1.93, 2.77, 12.13], [-4.29, 4.29, 12.95], [2.92, 5.27, 13.1], [1.79, 7.62, 14.33], [-0.41, 1.94, 14.48], [1.94, 5.11, 15.3], [-0.56, 4.14, 15.46], [0.56, 6.49, 16.68], [-1.94, 2.76, 16.83], [-4.29, 4.29, 17.65], [2.92, 5.27, 17.81], [1.79, 7.62, 19.03], [-0.41, 1.94, 19.18], [1.94, 5.11, 20.0], [-0.56, 4.14, 20.16], [0.56, 6.49, 21.38], [-1.94, 2.76, 21.53], [-4.29, 4.29, 22.36], [2.92, 5.27, 22.51], [1.79, 7.62, 23.73], [-0.41, 1.94, 23.88], [1.93, 5.12, 24.7], [-0.56, 4.14, 24.87], [0.53, 6.49, 26.06], [-1.98, 2.8, 26.2], [-4.3, 4.3, 27.05], [2.87, 5.3, 27.08], [1.77, 7.6, 28.39], [-0.38, 1.97, 28.53], [1.8, 5.21, 29.23], [-0.37, 4.25, 29.35], [-3.44, 4.71, 48.47], [0.41, 8.74, 48.03], [-0.59, 8.04, 47.55], [-0.38, 6.69, 46.69], [-1.59, 5.86, 45.96], [1.09, 5.99, 46.41], [-2.74, 5.69, 45.61], [1.96, 5.54, 45.72], [-3.83, 5.46, 45.2], [2.83, 5.05, 45.06], [-0.45, 0.57, 44.15], [-0.19, 8.6, 43.24], [-0.63, 1.96, 43.25], [-0.42, 7.63, 42.56], [-0.42, 2.92, 42.56], [-0.63, 6.66, 41.87], [-0.18, 3.89, 41.87], [-0.41, 5.27, 40.91], [-1.79, 5.06, 39.96], [0.97, 5.51, 39.95], [-2.76, 5.27, 39.27], [1.94, 5.26, 39.27], [-3.73, 5.51, 38.58], [2.92, 5.05, 38.59], [-0.41, 0.58, 37.62], [-0.19, 8.6, 36.65], [-0.63, 1.96, 36.66], [-0.42, 7.63, 35.97], [-0.42, 2.92, 35.97], [-0.63, 6.66, 35.28], [-0.18, 3.89, 35.28], [-0.74, 5.23, 34.41], [-2.34, 4.96, 33.96], [0.24, 5.38, 33.02], [-3.3, 5.24, 33.28], [1.38, 5.09, 32.74], [0.41, 0.78, 32.66], [2.51, 4.76, 32.43], [3.8, 5.53, 31.58], [-1.37, 2.55, 31.68], [-1.63, 3.58, 31.12], [-1.92, 4.76, 30.75]], "relaxed_positions_A": [[0.49, 2.01, 7.53], [-1.82, 7.5, 7.56], [0.42, 4.34, 8.25], [-1.85, 5.18, 8.41], [1.84, 2.91, 9.74], [-0.42, 6.64, 9.75], [-2.75, 5.13, 10.62], [-0.55, 8.85, 10.76], [0.55, 1.79, 11.98], [-1.93, 7.47, 12.13], [0.41, 4.29, 12.95], [-1.79, 5.27, 13.1], [1.79, 2.92, 14.33], [-0.41, 6.64, 14.48], [-2.76, 5.11, 15.3], [4.14, 4.14, 15.46], [0.56, 1.79, 16.68], [2.76, 2.76, 16.83], [0.41, 4.29, 17.65], [-1.79, 5.27, 17.81], [1.79, 2.92, 19.03], [-0.41, 6.64, 19.18], [-2.76, 5.11, 20.0], [4.14, 4.14, 20.16], [0.56, 1.79, 21.38], [2.76, 2.76, 21.53], [0.41, 4.29, 22.36], [-1.79, 5.27, 22.51], [1.79, 2.92, 23.73], [-0.41, 6.64, 23.88], [-2.76, 5.11, 24.72], [-0.56, 8.84, 24.83], [0.59, 1.79, 26.07], [-1.92, 7.45, 26.23], [0.49, 4.29, 27.05], [-1.79, 5.22, 27.22], [1.86, 2.8, 28.43], [-0.48, 6.7, 28.68], [-3.04, 5.21, 29.41], [4.12, 4.44, 29.52], [0.49, 6.71, 7.53], [-1.82, 2.8, 7.56], [-4.28, 4.34, 8.25], [2.85, 5.18, 8.41], [-2.86, 2.91, 9.74], [-0.42, 1.94, 9.75], [1.95, 5.13, 10.62], [-0.55, 4.15, 10.76], [0.55, 6.49, 11.98], [-1.93, 2.77, 12.13], [-4.29, 4.29, 12.95], [2.92, 5.27, 13.1], [1.79, 7.62, 14.33], [-0.41, 1.94, 14.48], [1.94, 5.11, 15.3], [-0.56, 4.14, 15.46], [0.56, 6.49, 16.68], [-1.94, 2.76, 16.83], [-4.29, 4.29, 17.65], [2.92, 5.27, 17.81], [1.79, 7.62, 19.03], [-0.41, 1.94, 19.18], [1.94, 5.11, 20.0], [-0.56, 4.14, 20.16], [0.56, 6.49, 21.38], [-1.94, 2.76, 21.53], [-4.29, 4.29, 22.36], [2.92, 5.27, 22.51], [1.79, 7.62, 23.73], [-0.41, 1.94, 23.88], [1.94, 5.12, 24.71], [-0.57, 4.13, 24.87], [0.52, 6.5, 26.06], [-1.98, 2.79, 26.22], [-4.29, 4.3, 27.04], [2.89, 5.29, 27.09], [1.71, 7.56, 28.41], [-0.38, 1.93, 28.59], [1.84, 5.13, 29.24], [-0.33, 4.22, 29.36], [-3.59, 4.54, 48.55], [0.26, 8.57, 48.11], [-0.74, 7.87, 47.63], [-0.54, 6.53, 46.77], [-1.75, 5.7, 46.04], [0.93, 5.83, 46.48], [-2.9, 5.53, 45.68], [1.81, 5.37, 45.79], [-3.99, 5.3, 45.28], [2.68, 4.88, 45.13], [-0.61, 0.41, 44.23], [-0.35, 8.44, 43.31], [-0.79, 1.79, 43.32], [-0.57, 7.47, 42.63], [-0.57, 2.76, 42.63], [-0.79, 6.5, 41.94], [-0.34, 3.72, 41.94], [-0.56, 5.11, 40.98], [-1.95, 4.9, 40.03], [0.82, 5.34, 40.02], [-2.91, 5.11, 39.34], [1.79, 5.1, 39.34], [-3.88, 5.35, 38.65], [2.76, 4.88, 38.66], [-0.57, 0.41, 37.69], [-0.35, 8.44, 36.73], [-0.79, 1.79, 36.73], [-0.57, 7.47, 36.04], [-0.57, 2.76, 36.04], [-0.79, 6.5, 35.35], [-0.34, 3.72, 35.35], [-0.85, 5.07, 34.46], [-2.44, 4.84, 33.97], [0.18, 5.18, 33.12], [-3.39, 5.22, 33.32], [1.34, 4.96, 32.85], [0.34, 0.88, 32.71], [2.48, 4.71, 32.52], [3.72, 5.52, 31.63], [-1.52, 2.52, 31.72], [-1.72, 3.58, 31.2], [-1.9, 4.75, 30.75]], "largest_force_eV_per_A": 0.058}, "notes_on_the_results": {"warnings": ["Alone, the slab of RuSi has states deep in its gap, as a face that isn't fully reconstructed does. Its bare levels, the dipole and the work may therefore be far from a real surface's, and so may the line-up where the crystals hardly bond.", "The slab of SiC₂N₄ carries a field, by which its levels are put 0.34 eV higher at the interface than in its middle. The values are less sure for that.", "SiC₂N₄'s bare levels, and so the dipole, are those of its partly filled plane, and may be far from a real surface's. So may the line-up, where the crystals hardly bond.", "The joined cell has next to no gap in r²SCAN, so the offsets depend on how the states there are filled.", "The joined cell has rearranged, moving an atom of N in SiC₂N₄ by 2.7 Å, and another search could end elsewhere.", "Alone, the slab of SiC₂N₄ has rearranged, moving an atom of N by 3.3 Å. Its bare levels are that slab's, and the work is measured against it."]}, "run_times": ["structure search with the learned potential PET-MAD and D3 (122 atoms): 602 s on 16 vCPUs (AMD EPYC).", "r²SCAN+rVV10 potentials and edges of a bulk crystal in our DFT code, 2 runs (8 to 14 atoms): 5 to 6 s each on 16 vCPUs (AMD EPYC).", "HSE06 band edges of a bulk crystal in our DFT code, 2 runs (8 to 14 atoms): 7 to 9 s each on 16 vCPUs (AMD EPYC).", "r²SCAN+rVV10 relaxation of a slab in our DFT code, 3 runs (42 to 122 atoms): 87 to 1,427 s each on 16 vCPUs (AMD EPYC, Intel Xeon).", "r²SCAN+rVV10 single point of a slab in our DFT code, 3 runs (42 to 122 atoms): 26 to 274 s each on 16 vCPUs (AMD EPYC)."]}